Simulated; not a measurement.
{"material": "amorphous Ge₃₀S₅₈.₈Te₁₁.₂", "family": "chalcogenide glasses", "design": {"Ge": 30, "As": 0, "Sb": 0, "Si": 0, "Ga": 0, "chalcogens": {"S": 84, "Te": 16}}, "nominal_atomic_percent": {"Ge": 30, "S": 58.8, "Te": 11.2}, "method": "One small cell of this glass, which a learned potential quenched from the melt. r²SCAN-D3 in the DFT code relaxed the atoms without spin, in a cell whose volume the potential had set, and HSE06 was run on the result. A gap lies between a cell's highest filled and lowest empty levels at Γ. The gap without tail states leaves about four orbitals per hundred atoms out of each band. The formation energy is from the elements' crystals, with no correction. The quench is many orders of magnitude faster than any real melt's, and the glass has no hydrogen or pores, so a deposited film may be denser or lighter. This composition may crystallise or unmix when it is really melted. In tests r²SCAN-D3 lowered the potential's resting cells by 20 to 75 meV/atom, so the potential's structures are approximate.", "check_against_measurements": "None of these values has been checked against measurements.", "atoms_in_the_cell": {"Ge": 24, "S": 47, "Te": 9}, "shows_crystalline_order": false, "formation_energy_ev_per_atom": -0.227, "r2scan_gap_ev": 0.414, "r2scan_gap_without_tail_states_ev": 1.993, "hse06_gap_ev": 0.566, "hse06_gap_without_tail_states_ev": 2.559, "relaxation": {"converged": true, "steps": 15, "energy_change_ev": -1.865, "largest_force_left_ev_per_angstrom": 0.039}, "structure_from_the_learned_potential": {"cubic_cell_side_angstrom": 13.555, "positions_angstrom": {"Ge": [[6.719, 4.646, 1.01], [1.471, 5.227, 10.038], [6.538, 9.386, 3.928], [4.314, 13.481, 13.307], [4.724, 10.396, 1.116], [4.556, 2.278, 2.23], [12.807, 10.991, 12.528], [2.898, 8.056, 9.284], [1.957, 5.982, 6.699], [1.969, 3.725, 3.844], [7.363, 1.343, 0.405], [2.966, 10.8, 11.661], [13.433, 5.286, 1.628], [10.334, 1.212, 7.348], [9.861, 10.542, 10.371], [10.109, 4.929, 0.916], [9.641, 4.011, 5.801], [10.448, 8.316, 12.843], [12.077, 5.507, 11.894], [7.817, 6.834, 5.613], [10.179, 12.89, 13.144], [12.798, 5.478, 4.862], [7.86, 9.509, 7.443], [5.471, 11.638, 6.371]], "S": [[1.738, 4.082, 1.65], [9.939, 7.138, 1.143], [3.626, 1.988, 0.22], [11.816, 3.786, 1.8], [0.894, 7.381, 9.961], [12.615, 0.717, 7.272], [6.91, 12.842, 5.201], [8.822, 12.52, 10.02], [6.797, 3.215, 12.855], [2.963, 13.025, 11.59], [10.642, 3.53, 7.698], [3.526, 8.787, 2.114], [6.475, 13.254, 12.71], [3.177, 5.061, 11.491], [10.203, 4.337, 12.348], [13.535, 6.449, 13.305], [9.978, 0.314, 11.0], [4.705, 10.041, 5.03], [8.496, 4.207, 2.269], [3.018, 5.453, 4.798], [11.253, 7.375, 10.988], [3.671, 12.302, 1.553], [13.327, 6.473, 6.767], [3.095, 7.851, 7.08], [2.235, 4.306, 8.135], [6.733, 7.607, 7.517], [9.812, 9.306, 8.512], [12.533, 13.05, 13.276], [4.95, 10.078, 12.457], [1.249, 9.942, 12.796], [3.161, 1.824, 3.926], [3.622, 12.776, 6.862], [5.077, 4.421, 2.515], [6.353, 7.171, 3.854], [8.739, 9.536, 12.04], [6.449, 1.131, 2.448], [9.559, 1.218, 0.819], [10.577, 5.658, 4.61], [7.509, 4.587, 5.996], [6.496, 11.057, 8.279], [12.095, 10.814, 10.424], [3.021, 10.272, 9.493], [11.715, 9.725, 0.443], [0.006, 3.377, 4.866], [13.161, 4.113, 10.533], [6.803, 10.416, 1.95], [13.497, 6.819, 3.226]], "Te": [[4.658, 1.049, 7.991], [6.664, 1.545, 6.126], [8.8, 9.954, 5.052], [4.753, 6.527, 10.336], [11.844, 0.151, 3.43], [9.693, 1.599, 4.625], [6.509, 7.047, 0.056], [3.728, 7.067, 0.447], [12.691, 12.492, 5.719]]}}, "structure_relaxed_by_dft": {"cubic_cell_side_angstrom": 13.555, "positions_angstrom": {"Ge": [[6.561, 4.633, 0.922], [1.653, 5.277, 9.975], [6.315, 9.313, 3.851], [4.174, 13.447, 13.333], [4.487, 10.304, 1.085], [4.496, 2.243, 2.305], [12.685, 11.128, 12.425], [3.075, 8.142, 9.188], [2.042, 6.159, 6.663], [1.874, 3.781, 3.933], [7.223, 1.243, 0.443], [2.858, 10.908, 11.563], [13.318, 5.339, 1.719], [10.635, 1.208, 8.086], [9.904, 10.666, 10.057], [10.035, 4.95, 0.723], [9.811, 3.879, 5.984], [10.473, 8.281, 12.457], [12.174, 5.415, 11.815], [7.675, 6.625, 5.391], [10.035, 12.935, 12.793], [12.793, 5.655, 5.009], [7.994, 9.253, 7.39], [5.678, 11.664, 6.497]], "S": [[1.507, 3.992, 1.754], [9.566, 7.14, 0.619], [3.48, 1.914, 0.334], [11.609, 4.0, 1.977], [1.114, 7.425, 9.949], [12.93, 0.903, 8.036], [7.35, 12.858, 5.576], [8.698, 12.563, 9.726], [6.652, 3.101, 12.87], [2.939, 13.133, 11.485], [10.484, 3.626, 8.048], [3.379, 8.653, 2.062], [6.33, 13.176, 12.746], [3.472, 5.11, 11.315], [10.417, 4.106, 12.255], [13.351, 6.49, 13.386], [9.904, 0.53, 10.403], [4.697, 10.438, 4.938], [8.424, 4.346, 2.098], [2.95, 5.578, 4.719], [11.373, 7.192, 10.731], [3.479, 12.234, 1.506], [13.458, 6.797, 6.762], [3.209, 8.028, 6.964], [2.315, 4.42, 8.029], [7.217, 7.203, 7.577], [10.061, 9.461, 8.173], [12.346, 13.144, 13.237], [4.759, 10.112, 12.426], [1.125, 10.107, 12.701], [3.123, 1.912, 4.067], [4.06, 13.058, 7.099], [5.016, 4.372, 2.497], [5.921, 7.141, 3.994], [8.783, 9.449, 11.574], [6.354, 1.041, 2.517], [9.414, 1.077, 0.692], [10.579, 5.749, 5.032], [7.585, 4.312, 5.614], [6.453, 10.577, 8.308], [12.106, 10.935, 10.257], [2.997, 10.369, 9.406], [11.611, 9.69, 0.197], [13.512, 3.53, 5.042], [13.45, 4.056, 10.607], [6.608, 10.259, 1.856], [13.377, 6.92, 3.261]], "Te": [[5.395, 0.709, 8.68], [7.503, 1.296, 6.93], [8.662, 9.665, 4.909], [4.914, 6.424, 9.864], [12.045, 0.24, 4.251], [9.73, 1.719, 4.459], [6.161, 6.94, 13.461], [3.451, 6.995, 0.226], [12.403, 12.564, 6.653]]}}, "run_times": ["a learned potential's quench at 0.5 K/ps in LAMMPS, 4 melts to a run, 4 runs (400 to 401 atoms): 5,592 to 7,645 s each on 4 vCPUs (AMD EPYC).", "a learned potential's quench of 6 small cells in LAMMPS (80 atoms): 206 s on 4 vCPUs (AMD EPYC).", "r²SCAN-D3 relaxation, 6 runs (80 atoms): 102 to 468 s each on 16 vCPUs (AMD EPYC, Intel Xeon).", "r²SCAN-D3 single point, 6 runs (80 atoms): 7 to 22 s each on 16 vCPUs (AMD EPYC, Intel Xeon).", "HSE06 single point, 6 runs (80 atoms): 17 to 56 s each on 16 vCPUs (AMD EPYC, Intel Xeon)."]}